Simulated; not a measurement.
{"subject": "Diffusion of N as an interstitial along the (111) twin boundary of NiSi (MnP type)", "series": ["Interstitials diffusing along the (111) twin boundary of NiSi (MnP type), in which the moving element changes", "Diffusion of N as an interstitial along grain boundaries of NiSi (MnP type), in which the boundary changes"], "method": "Plane-wave PAW r²SCAN, at a cutoff of 510 eV, with no spin–orbit coupling, zero-point energy, tunnelling or entropy. The periodic cell has 240 sites and one defect, 10.1 Å from its images. Its size is fixed, as are the atoms at its second boundary, 12.7 Å away. The perfect crystal's cell has 96 sites, and meshes that are about as dense. A learned potential proposed the defect's forms and the hops between them, some of several atoms at once, within about 4.5 Å of the boundary. An optimiser of ours then relaxed on r²SCAN's forces the forms that might be lowest, and the forms and saddles of the lowest routes, aiming at 0.03 eV/Å, on 4 k-points and with a Gaussian smearing of 0.25 eV. Those runs had no spin. Hops in which atoms pass from site to site in a ring round the cell, or that take an antisite about half its width from the rest of the defect, were left out. Each relaxed hop was traced from end to end, in steps that move no atom by more than about 1 Å, so a short one may have no points but its ends and its top. No frequencies were calculated. Each energy is a single point on 21 k-points, with a search for lower electronic states, extrapolated from a smearing of 0.15 eV. There the program solves a few k-points and interpolates to the rest, and the search's trials take a coarser mesh. The other methods are such single points on r²SCAN's deciding structures, on 21 k-points, scaled to their own volume of NiSi: PBEsol (480 eV, lengths × 0.9978) and RPBE (480 eV, lengths × 1.0162). Lengths, charges and moments are r²SCAN's. A route is a chain of hops that carries N on without end, at least partly along the named direction, and its migration barrier is its highest point over that defect's lowest form. Each migration barrier counts from the lowest state in its own cell, so where the boundary binds the mover it can have a higher one than the crystal and still carry more.", "known_errors": "In random cases without a gap, a second search, twice as hard and on another potential, changed the easiest direction's value by 0.03 eV on average (2% of the mean value), and by over 0.1 eV in 4 of 32, and the other direction's by 0.02 eV on average (1% of the mean value), and by over 0.1 eV in 3 of 32. In tests, mostly of metals' grain boundaries, a new search in a cell of about twice the area changed the easiest direction's value by 0.15 eV on average (8% of the mean value), and by over 0.1 eV in 7 of 12, and the other direction's by 0.13 eV on average (6% of the mean value), and by over 0.1 eV in 3 of 11. One ordered boundary or interface at 0 K isn't a real one, which is more disordered and has many routes.", "lab_check": "Too few measurements could be compared to pass or fail our migration barriers in conducting compounds. The mean error of r²SCAN was 1.56 eV for 3 loosely measured activation energies of guests in films of TiN (205% of their size, with all of ours too high). Such measurements disagree widely, and a film may have open gaps between its grains.", "clean_boundary": {"method": "r²SCAN", "crystal": "MnP type", "disorientation_deg": 83.43, "energy_J_m2": 0.748, "excess_volume_A": 0.21, "work_of_separation_J_m2": 3.09, "roomiest_hole_radius_A": 2.15, "roomiest_hole_radius_in_the_bulk_A": 1.93, "repeat_in_coincidence_cells": 1, "found_by": "A search of 1,863 trials on interatomic potentials, ranked by the learned PET-MAD, varied the grains' slide, the boundary's number of atoms and its repeat, at the crystal's composition. r²SCAN relaxed the lowest candidates, and this is the lowest of those that ended soundly, or the simplest that ties with it.", "parted_faces": "That work of separation is to the faces that its cut leaves. "}, "in_the_perfect_crystal": [{"defect": "N as an interstitial", "searched": {"PET-MAD": {"starts": 37, "forms": 4, "paths": 64}, "r²SCAN": {"forms": 4, "paths": 3, "further_tops_looked_at": 2}}, "forms": [{"form": "A", "N": {"neighbours_A": {"Si": [1.71, 1.82], "Ni": [1.93, 1.99, 1.99]}, "next_atom_beyond_those_A": 2.83, "Voronoi_volume_A3": 8.4, "Bader_charge_e": -2.02}, "over_the_lowest_form_eV": {"r²SCAN": 0.0}}, {"form": "B", "N": {"neighbours_A": {"Si": [1.8, 1.82, 1.82], "Ni": [1.92]}, "next_atom_beyond_those_A": 2.88, "Voronoi_volume_A3": 9.9, "Bader_charge_e": -2.26}, "atoms_between_sites": ["N", "Ni"], "host_atoms_well_off_their_sites": 1, "over_the_lowest_form_eV": {"r²SCAN": 0.19}}, {"form": "C", "N": {"neighbours_A": {"Si": [1.75, 1.78, 1.78], "Ni": [1.89]}, "next_atom_beyond_those_A": 2.66, "Voronoi_volume_A3": 8.9, "Bader_charge_e": -2.27}, "over_the_lowest_form_eV": {"r²SCAN": 0.26}}, {"form": "D", "N": {"neighbours_A": {"Si": [1.77, 1.85, 1.86], "Ni": [1.85, 2.11]}, "next_atom_beyond_those_A": 2.9, "Voronoi_volume_A3": 8.3, "Bader_charge_e": -2.2}, "over_the_lowest_form_eV": {"r²SCAN": 0.73}}], "main_hops": [{"hop": 1, "between_forms": ["C", "B"], "atoms_that_move_A": [["Ni", 1.32], ["N", 1.24]], "N_at_the_top": {"neighbours_A": {"Si": [1.8, 1.8], "Ni": [1.99, 1.99]}, "next_atom_beyond_those_A": 2.36, "Voronoi_volume_A3": 9.2, "Bader_charge_e": -1.99}, "top_over_its_two_ends_eV": {"r²SCAN": [0.53, 0.6]}, "top_over_the_lowest_form_eV": {"r²SCAN": 0.79}}, {"hop": 2, "between_forms": ["C", "D"], "atoms_that_move_A": [["N", 1.15]], "N_at_the_top": {"neighbours_A": {"Si": [1.7, 1.77], "Ni": [1.81]}, "next_atom_beyond_those_A": 2.24, "Voronoi_volume_A3": 9.2, "Bader_charge_e": -1.99}, "top_over_its_two_ends_eV": {"r²SCAN": [0.62, 0.14]}, "top_over_the_lowest_form_eV": {"r²SCAN": 0.87}}, {"hop": 3, "between_forms": ["B", "D"], "atoms_that_move_A": [["Ni", 1.87], ["N", 1.27]], "N_at_the_top": {"neighbours_A": {"Si": [1.74, 1.76], "Ni": [1.85, 1.93]}, "next_atom_beyond_those_A": 2.28, "Voronoi_volume_A3": 8.4, "Bader_charge_e": -2.06}, "top_over_its_two_ends_eV": {"r²SCAN": [0.7, 0.16]}, "top_over_the_lowest_form_eV": {"r²SCAN": 0.89}}], "lowest_route_in_any_direction": {"hops_in_a_repeat": 6, "repeat_A": 5.11, "highest_hop": 3, "migration_barrier_eV": {"r²SCAN": 0.89, "PBEsol": 0.74, "RPBE": 0.73}}}], "at_the_boundary": [{"defect": "N as an interstitial", "searched": {"PET-MAD": {"starts": 125, "forms": 60, "paths": 667}, "r²SCAN": {"forms": 15, "paths": 15, "further_tops_looked_at": 32}}, "forms": [{"form": "A", "N": {"height_A": 0.0, "neighbours_A": {"Si": [1.82, 1.82], "Ni": [2.01, 2.01, 2.14, 2.15]}, "next_atom_beyond_those_A": 3.07, "Voronoi_volume_A3": 8.9}, "over_the_lowest_form_eV": {"r²SCAN": 0.0}}, {"form": "B", "N": {"height_A": 0.16, "neighbours_A": {"Si": [1.77, 1.78, 1.86], "Ni": [2.0]}, "next_atom_beyond_those_A": 2.68, "Voronoi_volume_A3": 9.8}, "atoms_between_sites": ["N", "Ni"], "host_atoms_well_off_their_sites": 1, "over_the_lowest_form_eV": {"r²SCAN": 0.87}}, {"form": "C", "N": {"height_A": 1.15, "neighbours_A": {"Si": [1.7, 1.78], "Ni": [1.8, 1.97]}, "next_atom_beyond_those_A": 2.86, "Voronoi_volume_A3": 9.6}, "over_the_lowest_form_eV": {"r²SCAN": 1.08}}, {"form": "D", "N": {"height_A": 0.4, "neighbours_A": {"Si": [1.75, 1.83, 1.83], "Ni": [1.91]}, "next_atom_beyond_those_A": 2.52, "Voronoi_volume_A3": 9.1}, "over_the_lowest_form_eV": {"r²SCAN": 1.22}}, {"form": "E", "N": {"height_A": 0.0, "neighbours_A": {"Ni": [1.91, 1.91, 2.16], "Si": [1.91, 1.91]}, "next_atom_beyond_those_A": 2.63, "Voronoi_volume_A3": 9.7}, "over_the_lowest_form_eV": {"r²SCAN": 1.36}}, {"form": "F", "N": {"height_A": 1.03, "neighbours_A": {"Si": [1.74, 1.75], "Ni": [1.84, 1.86]}, "next_atom_beyond_those_A": 2.78, "Voronoi_volume_A3": 9.4}, "over_the_lowest_form_eV": {"r²SCAN": 1.36}}, {"form": "G", "N": {"height_A": 1.22, "neighbours_A": {"Si": [1.73, 1.8], "Ni": [1.84, 1.96]}, "next_atom_beyond_those_A": 2.59, "Voronoi_volume_A3": 9.1}, "atoms_between_sites": ["N", "Si"], "over_the_lowest_form_eV": {"r²SCAN": 1.66}}], "main_hops": [{"hop": 1, "between_forms": ["E", "C"], "atoms_that_move_A": [["N", 1.44]], "N_at_the_top": {"height_A": 0.27, "neighbours_A": {"Si": [1.86, 2.1, 2.29], "Ni": [1.87, 2.03, 2.05]}, "next_atom_beyond_those_A": 2.66, "Voronoi_volume_A3": 9.4}, "top_over_its_two_ends_eV": {"r²SCAN": [0.14, 0.42]}, "top_over_the_lowest_form_eV": {"r²SCAN": 1.5}}, {"hop": 2, "between_forms": ["B", "D"], "atoms_that_move_A": [["N", 1.3], ["Ni", 1.08]], "N_at_the_top": {"height_A": 0.17, "neighbours_A": {"Si": [1.73, 1.78, 2.2], "Ni": [1.98, 2.13]}, "next_atom_beyond_those_A": 2.67, "Voronoi_volume_A3": 8.9}, "top_over_its_two_ends_eV": {"r²SCAN": [0.76, 0.41]}, "top_over_the_lowest_form_eV": {"r²SCAN": 1.63}}, {"hop": 3, "between_forms": ["G", "D"], "atoms_that_move_A": [["N", 1.16]], "N_at_the_top": {"height_A": 1.22, "neighbours_A": {"Si": [1.73, 1.8], "Ni": [1.84, 1.96]}, "next_atom_beyond_those_A": 2.59, "Voronoi_volume_A3": 9.1}, "top": "Its higher end, as no barrier was found between the two.", "top_over_its_two_ends_eV": {"r²SCAN": [0.0, 0.44]}, "top_over_the_lowest_form_eV": {"r²SCAN": 1.66}}, {"hop": 4, "between_forms": ["G", "F"], "atoms_that_move_A": [["N", 1.02]], "N_at_the_top": {"height_A": 1.22, "neighbours_A": {"Si": [1.73, 1.8], "Ni": [1.84, 1.96]}, "next_atom_beyond_those_A": 2.59, "Voronoi_volume_A3": 9.1}, "top": "Its higher end, as no barrier was found between the two.", "top_over_its_two_ends_eV": {"r²SCAN": [0.0, 0.3]}, "top_over_the_lowest_form_eV": {"r²SCAN": 1.66}}], "lowest_route_along_[1-10]": {"hops_in_a_repeat": 12, "repeat_A": {"[1-10]": 4.28, "normal to [1-10]": 6.23}, "highest_hop": 4, "migration_barrier_eV": {"r²SCAN": 1.66, "PBEsol": 1.61, "RPBE": 1.33}}, "lowest_route_along_the_normal_to_[1-10]": {"hops_in_a_repeat": 12, "repeat_A": {"[1-10]": 4.28, "normal to [1-10]": 6.23}, "highest_hop": 4, "migration_barrier_eV": {"r²SCAN": 1.66, "PBEsol": 1.61, "RPBE": 1.33}}}], "result": {"in the perfect crystal": {"migration_barrier_eV": {"r²SCAN": 0.89, "PBEsol": 0.74, "RPBE": 0.73}}, "along [1-10]": {"migration_barrier_eV": {"r²SCAN": 1.66, "PBEsol": 1.61, "RPBE": 1.33}}, "along the normal to [1-10]": {"migration_barrier_eV": {"r²SCAN": 1.66, "PBEsol": 1.61, "RPBE": 1.33}}, "segregation_energy_eV_negative_if_bound": {"r²SCAN": -1.1, "PBEsol": -1.19, "RPBE": -0.95}, "easiest_top_over_the_lowest_state_in_the_perfect_crystal_eV": {"r²SCAN": 0.56}, "easiest_direction_less_the_perfect_crystal_eV": {"r²SCAN": 0.77}, "with_the_segregation_energy_counted": {"about": "That difference plus the segregation energy is the change in the activation energy of the flux that this defect carries, while it's dilute and in equilibrium with the perfect crystal. A strongly bound one soon fills its sites, and then gains less. Another defect may carry more.", "easiest_direction_less_the_perfect_crystal_eV": {"r²SCAN": -0.33}}, "log10_rates": {"about": "The common logarithm of (kT/h) exp(−E/kT), per second, with that migration barrier as E. The prefactor is assumed, and entropies and correlation are left out, so it may be off by a few powers of ten. It's for a defect that is already there.", "at_100_C": {"easiest direction": {"r²SCAN": -9.5, "PBEsol": -8.9, "RPBE": -5.1, "spread": 4.4}, "perfect crystal": {"r²SCAN": 0.9, "PBEsol": 2.9, "RPBE": 3.0, "spread": 2.1}}, "at_400_C": {"easiest direction": {"r²SCAN": 0.7, "PBEsol": 1.1, "RPBE": 3.2, "spread": 2.5}, "perfect crystal": {"r²SCAN": 6.5, "PBEsol": 7.6, "RPBE": 7.7, "spread": 1.2}}}}, "structures": {"of": "N as an interstitial, at the boundary, relaxed in r²SCAN", "cell_A": [[10.3848, 6.2326, 0.0], [-7.9396, 6.2326, 0.0], [0.0, 0.0, 25.4229]], "boundary_at_z_A": 12.71, "symbols": "Ni Ni Si Si Ni Si Ni Si Si Ni Si Si Ni Si Ni Ni Si Si Ni Si Ni Si Si Ni Si Si Ni Si Ni Ni Si Si Ni Si Ni Si Si Ni Si Si Ni Si Ni Ni Si Ni Si Si Ni Si Ni Ni Si Ni Si Si Ni Si Ni Ni Si Ni Si Si Ni Si Ni Ni Si Ni Si Si Ni Si Ni Ni Si Si Ni Si Ni Si Ni Ni Si Ni Si Si Ni Si Ni Ni Si Ni Si Si Ni Si Ni Ni Si Ni Si Si Ni Si Ni Ni Ni Ni Si Ni Si Si Ni Si Ni Ni Si Ni Si Si Ni Si Ni Ni Si Ni Si Si Ni Si Ni Ni Si Ni Si Si Ni Si Ni Ni Si Si Ni Si Ni Si Ni Ni Si Ni Si Si Ni Si Ni Ni Si Ni Si Si Ni Si Ni Ni Si Ni Si Si Ni Si Ni Ni Ni Ni Si Ni Si Si Ni Si Ni Ni Si Ni Si Si Ni Si Ni Ni Si Ni Si Si Ni Si Ni Ni Si Ni Si Si Ni Si Ni Ni Si Si Ni Si Ni Si Ni Ni Si Ni Si Si Ni Si Ni Ni Si Ni Si Si Ni Si Ni Ni Si Ni Si Si Ni Si Ni Ni N", "lowest_form_A": [[-0.79, 5.01, 0.0], [0.1, 1.31, 0.0], [3.91, 1.01, 1.13], [-0.04, 3.24, 1.3], [2.18, 2.55, 1.3], [3.63, 4.26, 1.33], [1.4, 5.04, 1.55], [1.5, 0.35, 1.65], [1.5, 0.35, 23.77], [1.4, 5.04, 23.87], [3.63, 4.26, 24.09], [-0.04, 3.24, 24.12], [2.18, 2.55, 24.12], [3.91, 1.01, 24.29], [-2.62, 11.25, 0.0], [-1.73, 7.55, 0.0], [2.08, 7.24, 1.13], [-1.87, 9.48, 1.3], [0.35, 8.78, 1.3], [1.79, 10.5, 1.33], [-0.43, 11.27, 1.55], [-0.33, 6.58, 1.65], [-0.33, 6.58, 23.77], [-0.43, 11.27, 23.87], [1.79, 10.5, 24.09], [-1.87, 9.48, 24.12], [0.35, 8.78, 24.12], [2.08, 7.24, 24.29], [3.48, 11.25, 0.0], [4.38, 7.55, 0.0], [8.19, 7.24, 1.13], [4.24, 9.48, 1.3], [6.46, 8.78, 1.3], [7.9, 10.5, 1.33], [5.68, 11.27, 1.55], [5.78, 6.58, 1.65], [5.78, 6.58, 23.77], [5.68, 11.27, 23.87], [7.9, 10.5, 24.09], [4.24, 9.48, 24.12], [6.46, 8.78, 24.12], [8.19, 7.24, 24.29], [5.39, 0.02, 2.48], [4.41, 2.53, 2.76], [2.14, 2.18, 3.5], [0.42, 3.7, 3.67], [1.82, 5.48, 3.81], [4.28, 4.5, 3.89], [1.42, 0.01, 4.0], [-0.3, 1.54, 4.25], [3.55, 1.25, 4.99], [2.57, 3.74, 5.24], [0.31, 3.44, 5.96], [-1.4, 4.97, 6.17], [1.82, 0.5, 6.31], [2.45, 5.73, 6.39], [5.68, 1.26, 6.53], [3.97, 2.79, 6.75], [1.71, 2.49, 7.47], [0.73, 4.99, 7.73], [4.59, 4.68, 8.46], [2.87, 6.21, 8.69], [-0.01, 1.73, 8.82], [2.45, 0.75, 8.88], [3.85, 2.53, 9.03], [2.14, 4.06, 9.21], [-0.14, 3.71, 9.94], [-1.11, 6.22, 10.2], [2.75, 5.91, 11.05], [2.84, 1.18, 11.12], [0.64, 1.97, 11.38], [4.26, 3.0, 11.41], [2.06, 3.7, 11.41], [0.33, 5.21, 11.58], [4.9, 1.2, 12.71], [4.14, 4.93, 12.71], [0.33, 5.21, 13.85], [4.26, 3.0, 14.01], [2.06, 3.7, 14.01], [0.64, 1.97, 14.05], [2.84, 1.18, 14.3], [2.76, 5.9, 14.37], [-1.11, 6.22, 15.22], [-0.14, 3.7, 15.48], [2.14, 4.06, 16.22], [3.85, 2.53, 16.39], [2.45, 0.75, 16.54], [-0.01, 1.73, 16.61], [2.87, 6.21, 16.73], [4.59, 4.68, 16.96], [0.73, 4.99, 17.7], [1.71, 2.49, 17.95], [3.97, 2.79, 18.68], [5.68, 1.26, 18.9], [2.45, 5.73, 19.04], [1.82, 0.5, 19.11], [-1.4, 4.97, 19.26], [0.31, 3.44, 19.46], [2.57, 3.74, 20.18], [3.55, 1.25, 20.44], [-0.3, 1.54, 21.18], [1.42, 0.01, 21.42], [4.28, 4.5, 21.54], [1.82, 5.48, 21.62], [0.42, 3.7, 21.75], [2.14, 2.18, 21.92], [4.41, 2.53, 22.67], [5.39, 0.02, 22.94], [3.55, 6.25, 2.48], [2.58, 8.76, 2.76], [0.31, 8.41, 3.5], [-1.4, 9.93, 3.67], [-0.01, 11.71, 3.81], [2.45, 10.73, 3.88], [-0.41, 6.24, 4.0], [-2.13, 7.77, 4.24], [1.72, 7.48, 4.99], [0.74, 9.97, 5.24], [-1.52, 9.67, 5.96], [-3.23, 11.2, 6.17], [-0.0, 6.73, 6.32], [0.62, 11.96, 6.39], [3.85, 7.5, 6.53], [2.14, 9.02, 6.75], [-0.11, 8.72, 7.46], [-1.1, 11.21, 7.72], [2.75, 10.93, 8.46], [1.03, 12.45, 8.71], [-1.83, 7.97, 8.79], [0.65, 6.99, 8.93], [2.02, 8.76, 9.04], [0.31, 10.28, 9.21], [-1.98, 9.92, 9.99], [-2.95, 12.45, 10.21], [0.94, 12.12, 11.05], [1.02, 7.44, 11.22], [-1.34, 8.14, 11.38], [2.53, 9.24, 11.38], [0.26, 9.93, 11.41], [-1.48, 11.49, 11.58], [3.24, 7.46, 12.71], [2.33, 11.15, 12.71], [-1.48, 11.49, 13.84], [2.53, 9.24, 14.04], [0.26, 9.93, 14.01], [-1.34, 8.14, 14.04], [1.02, 7.44, 14.2], [0.94, 12.12, 14.37], [-2.95, 12.45, 15.21], [-1.98, 9.92, 15.44], [0.31, 10.28, 16.21], [2.02, 8.76, 16.38], [0.65, 6.99, 16.5], [-1.83, 7.97, 16.63], [1.03, 12.45, 16.71], [2.75, 10.93, 16.96], [-1.1, 11.21, 17.7], [-0.11, 8.72, 17.96], [2.14, 9.02, 18.67], [3.85, 7.49, 18.9], [0.62, 11.96, 19.03], [-0.0, 6.73, 19.11], [-3.23, 11.2, 19.25], [-1.52, 9.67, 19.47], [0.74, 9.97, 20.18], [1.72, 7.48, 20.43], [-2.13, 7.77, 21.18], [-0.41, 6.24, 21.42], [2.45, 10.73, 21.54], [-0.01, 11.71, 21.62], [-1.4, 9.93, 21.75], [0.31, 8.41, 21.92], [2.58, 8.76, 22.67], [3.56, 6.25, 22.94], [9.66, 6.25, 2.48], [8.69, 8.76, 2.76], [6.41, 8.41, 3.5], [4.7, 9.93, 3.67], [6.1, 11.71, 3.81], [8.56, 10.73, 3.88], [5.7, 6.24, 4.0], [3.97, 7.77, 4.24], [7.82, 7.48, 4.99], [6.84, 9.97, 5.24], [4.58, 9.67, 5.95], [2.87, 11.2, 6.17], [6.1, 6.73, 6.31], [6.73, 11.96, 6.39], [9.95, 7.5, 6.54], [8.25, 9.03, 6.74], [5.99, 8.72, 7.46], [5.01, 11.21, 7.71], [8.85, 10.93, 8.45], [7.13, 12.46, 8.7], [4.27, 7.96, 8.81], [6.73, 6.98, 8.89], [8.13, 8.77, 9.03], [6.42, 10.29, 9.2], [4.16, 9.94, 9.93], [3.16, 12.45, 10.22], [7.04, 12.11, 11.04], [7.15, 7.43, 11.14], [4.93, 8.2, 11.37], [8.59, 9.23, 11.41], [6.37, 9.91, 11.41], [4.63, 11.45, 11.58], [9.33, 7.46, 12.71], [8.43, 11.16, 12.71], [4.63, 11.45, 13.84], [8.59, 9.23, 14.02], [6.37, 9.91, 14.02], [4.93, 8.2, 14.05], [7.16, 7.43, 14.28], [7.04, 12.11, 14.38], [3.16, 12.45, 15.2], [4.16, 9.94, 15.49], [6.42, 10.29, 16.22], [8.13, 8.77, 16.39], [6.73, 6.98, 16.53], [4.27, 7.96, 16.61], [7.13, 12.46, 16.72], [8.85, 10.92, 16.97], [5.01, 11.21, 17.71], [5.99, 8.72, 17.96], [8.25, 9.03, 18.68], [9.95, 7.5, 18.89], [6.73, 11.96, 19.03], [6.1, 6.73, 19.11], [2.87, 11.2, 19.25], [4.58, 9.67, 19.47], [6.84, 9.97, 20.18], [7.82, 7.48, 20.44], [3.97, 7.77, 21.18], [5.7, 6.24, 21.42], [8.56, 10.73, 21.54], [6.1, 11.71, 21.62], [4.7, 9.93, 21.76], [6.41, 8.41, 21.92], [8.69, 8.76, 22.67], [9.66, 6.25, 22.94], [-0.14, 8.45, 12.71]], "top_of_the_easiest_route_A": [[-0.79, 5.01, 0.0], [0.1, 1.31, 0.0], [3.91, 1.01, 1.13], [-0.04, 3.24, 1.3], [2.18, 2.55, 1.3], [3.63, 4.26, 1.33], [1.4, 5.04, 1.55], [1.5, 0.35, 1.65], [1.5, 0.35, 23.77], [1.4, 5.04, 23.87], [3.63, 4.26, 24.09], [-0.04, 3.24, 24.12], [2.18, 2.55, 24.12], [3.91, 1.01, 24.29], [-2.62, 11.25, 0.0], [-1.73, 7.55, 0.0], [2.08, 7.24, 1.13], [-1.87, 9.48, 1.3], [0.35, 8.78, 1.3], [1.79, 10.5, 1.33], [-0.43, 11.27, 1.55], [-0.33, 6.58, 1.65], [-0.33, 6.58, 23.77], [-0.43, 11.27, 23.87], [1.79, 10.5, 24.09], [-1.87, 9.48, 24.12], [0.35, 8.78, 24.12], [2.08, 7.24, 24.29], [3.48, 11.25, 0.0], [4.38, 7.55, 0.0], [8.19, 7.24, 1.13], [4.24, 9.48, 1.3], [6.46, 8.78, 1.3], [7.9, 10.5, 1.33], [5.68, 11.27, 1.55], [5.78, 6.58, 1.65], [5.78, 6.58, 23.77], [5.68, 11.27, 23.87], [7.9, 10.5, 24.09], [4.24, 9.48, 24.12], [6.46, 8.78, 24.12], [8.19, 7.24, 24.29], [5.39, 0.01, 2.48], [4.41, 2.53, 2.75], [2.13, 2.17, 3.49], [0.42, 3.7, 3.66], [1.82, 5.48, 3.8], [4.28, 4.5, 3.87], [1.42, 0.01, 3.99], [-0.3, 1.54, 4.24], [3.55, 1.24, 4.97], [2.56, 3.74, 5.22], [0.3, 3.44, 5.94], [-1.4, 4.96, 6.18], [1.82, 0.49, 6.29], [2.45, 5.72, 6.38], [5.68, 1.26, 6.52], [3.97, 2.8, 6.71], [1.71, 2.49, 7.44], [0.73, 4.97, 7.71], [4.58, 4.69, 8.43], [2.85, 6.21, 8.68], [0.0, 1.73, 8.81], [2.46, 0.73, 8.84], [3.86, 2.52, 8.98], [2.14, 4.04, 9.19], [-0.13, 3.69, 9.96], [-1.13, 6.22, 10.25], [2.75, 5.89, 11.0], [2.87, 1.16, 11.06], [0.67, 1.94, 11.38], [4.3, 2.97, 11.32], [2.1, 3.67, 11.41], [0.37, 5.22, 11.58], [5.13, 1.06, 12.42], [4.19, 4.99, 12.53], [0.3, 5.23, 13.84], [4.24, 3.63, 14.3], [2.03, 3.73, 14.01], [0.71, 1.95, 14.03], [3.12, 1.17, 14.35], [2.74, 5.94, 14.35], [-1.08, 6.2, 15.29], [-0.12, 3.68, 15.47], [2.16, 4.04, 16.22], [3.9, 2.55, 16.5], [2.48, 0.75, 16.56], [0.03, 1.72, 16.59], [2.87, 6.22, 16.71], [4.59, 4.73, 17.05], [0.74, 4.98, 17.7], [1.73, 2.49, 17.97], [3.99, 2.8, 18.74], [5.69, 1.26, 18.92], [2.46, 5.73, 19.04], [1.85, 0.5, 19.12], [-1.39, 4.96, 19.26], [0.32, 3.44, 19.47], [2.57, 3.75, 20.21], [3.56, 1.24, 20.45], [-0.29, 1.54, 21.18], [1.43, 0.01, 21.42], [4.29, 4.5, 21.56], [1.82, 5.49, 21.62], [0.43, 3.7, 21.76], [2.14, 2.17, 21.93], [4.41, 2.53, 22.68], [5.39, 0.01, 22.94], [3.55, 6.25, 2.48], [2.58, 8.76, 2.75], [0.31, 8.41, 3.5], [-1.4, 9.93, 3.66], [-0.01, 11.71, 3.8], [2.45, 10.73, 3.88], [-0.42, 6.24, 4.0], [-2.13, 7.77, 4.23], [1.71, 7.48, 4.99], [0.73, 9.97, 5.23], [-1.52, 9.66, 5.94], [-3.23, 11.19, 6.15], [-0.01, 6.72, 6.31], [0.63, 11.96, 6.38], [3.84, 7.49, 6.52], [2.14, 9.02, 6.74], [-0.12, 8.71, 7.45], [-1.09, 11.21, 7.7], [2.76, 10.92, 8.44], [1.04, 12.45, 8.7], [-1.84, 7.96, 8.79], [0.61, 6.97, 8.9], [2.02, 8.76, 9.02], [0.32, 10.28, 9.19], [-1.95, 9.94, 9.9], [-2.94, 12.43, 10.19], [0.96, 12.11, 11.04], [1.04, 7.43, 11.14], [-1.13, 8.24, 11.32], [2.49, 9.23, 11.39], [0.29, 9.93, 11.4], [-1.47, 11.44, 11.57], [3.2, 7.45, 12.68], [2.35, 11.14, 12.71], [-1.48, 11.43, 13.85], [2.43, 9.21, 14.0], [0.17, 9.86, 14.03], [-1.34, 8.16, 14.19], [0.98, 7.43, 14.26], [0.96, 12.07, 14.37], [-2.94, 12.43, 15.23], [-1.88, 10.03, 15.66], [0.36, 10.3, 16.24], [2.04, 8.76, 16.38], [0.66, 6.99, 16.55], [-1.81, 7.97, 16.69], [1.05, 12.45, 16.72], [2.78, 10.93, 16.95], [-1.06, 11.23, 17.77], [-0.08, 8.73, 18.0], [2.17, 9.03, 18.68], [3.86, 7.49, 18.89], [0.66, 11.97, 19.06], [0.0, 6.72, 19.12], [-3.21, 11.21, 19.31], [-1.5, 9.67, 19.5], [0.76, 9.98, 20.19], [1.73, 7.48, 20.43], [-2.13, 7.77, 21.2], [-0.41, 6.24, 21.43], [2.47, 10.73, 21.54], [0.0, 11.71, 21.62], [-1.39, 9.93, 21.78], [0.32, 8.41, 21.92], [2.58, 8.76, 22.66], [3.56, 6.25, 22.95], [9.66, 6.25, 2.48], [8.69, 8.76, 2.75], [6.41, 8.4, 3.5], [4.7, 9.92, 3.66], [6.1, 11.71, 3.8], [8.56, 10.73, 3.88], [5.7, 6.24, 3.99], [3.97, 7.76, 4.24], [7.83, 7.48, 4.98], [6.84, 9.96, 5.23], [4.58, 9.65, 5.94], [2.88, 11.19, 6.16], [6.11, 6.72, 6.3], [6.72, 11.96, 6.36], [9.96, 7.5, 6.52], [8.25, 9.02, 6.74], [5.99, 8.7, 7.44], [5.0, 11.2, 7.68], [8.88, 10.92, 8.47], [7.14, 12.43, 8.64], [4.27, 7.95, 8.8], [6.74, 6.96, 8.88], [8.14, 8.75, 9.02], [6.41, 10.25, 9.16], [4.15, 9.92, 9.94], [3.18, 12.44, 10.19], [7.01, 12.01, 10.93], [7.15, 7.39, 11.14], [4.91, 8.17, 11.36], [8.6, 9.15, 11.4], [6.37, 9.86, 11.37], [4.64, 11.44, 11.57], [9.38, 7.41, 12.72], [8.45, 11.08, 12.63], [4.72, 11.46, 13.83], [8.61, 9.18, 14.0], [6.38, 9.83, 14.0], [4.9, 8.15, 14.03], [7.15, 7.38, 14.27], [7.16, 11.96, 14.35], [3.23, 12.45, 15.18], [4.14, 9.93, 15.43], [6.42, 10.24, 16.21], [8.15, 8.74, 16.39], [6.75, 6.95, 16.54], [4.28, 7.97, 16.6], [7.15, 12.43, 16.7], [8.86, 10.89, 16.98], [5.03, 11.21, 17.7], [6.0, 8.71, 17.96], [8.26, 9.02, 18.68], [9.98, 7.5, 18.89], [6.74, 11.96, 19.03], [6.13, 6.73, 19.14], [2.9, 11.2, 19.25], [4.6, 9.66, 19.47], [6.86, 9.96, 20.19], [7.85, 7.49, 20.45], [3.98, 7.76, 21.18], [5.71, 6.24, 21.44], [8.57, 10.73, 21.54], [6.1, 11.7, 21.62], [4.71, 9.92, 21.75], [6.42, 8.41, 21.93], [8.69, 8.76, 22.67], [9.67, 6.25, 22.94], [-3.12, 8.28, 13.94]]}, "run_times": ["search for forms and paths on the learned potential PET-MAD (241 atoms): 15,358 s on 16 vCPUs (AMD EPYC).", "r²SCAN relaxations of forms, paths and saddles in the DFT code, 20 runs (241 atoms): 10 to 141 s each on one H100.", "force constants on the learned potential PET-MAD, from which DFT's optimiser starts, 13 runs (241 atoms): 75 to 357 s each on 8 vCPUs (AMD EPYC, Intel Xeon).", "search for forms and paths on the learned potential PET-MAD, 17 runs (97 to 241 atoms): 2 to 1,033 s each on 8 vCPUs (AMD EPYC, Intel Xeon).", "r²SCAN single point, with a search for lower electronic states, in the DFT code, 10 runs (240 to 241 atoms): 61 to 76 s each on one H100.", "PBEsol stresses of the perfect crystal, for its lattice, in the DFT code (8 atoms): 54 s on 16 vCPUs (AMD EPYC).", "PBEsol single point, with a search for lower electronic states, in the DFT code, 3 runs (240 to 241 atoms): 38 to 58 s each on one H100.", "RPBE stresses of the perfect crystal, for its lattice, in the DFT code (8 atoms): 49 s on 16 vCPUs (AMD EPYC).", "RPBE single point, with a search for lower electronic states, in the DFT code, 3 runs (240 to 241 atoms): 39 to 40 s each on one H100.", "r²SCAN relaxations of forms, paths and saddles in the DFT code, 6 runs (97 atoms): 341 to 1,306 s each on 8 vCPUs (AMD EPYC, Intel Xeon).", "r²SCAN single point, with a search for lower electronic states, in the DFT code, 8 runs (96 to 97 atoms): 354 to 2,541 s each on 8 vCPUs (AMD EPYC, Intel Xeon).", "PBEsol single point, with a search for lower electronic states, in the DFT code, 4 runs (96 to 97 atoms): 261 to 326 s each on 8 vCPUs (AMD EPYC).", "RPBE single point, with a search for lower electronic states, in the DFT code, 4 runs (96 to 97 atoms): 272 to 700 s each on 8 vCPUs (AMD EPYC, Intel Xeon)."]}